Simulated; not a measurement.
{"material": "amorphous Mg₃₆Si₃₂Al₂₂Ti₁₀ oxide", "family": "silicate, aluminate and oxynitride glasses", "design": {"Al": 22, "Mg": 36, "Sr": 0, "La": 0, "Y": 0, "Sc": 0, "Ta": 0, "Ti": 10, "nitrogen": 0}, "nominal_atomic_percent": {"Mg": 14.23, "Si": 12.65, "Al": 8.7, "Ti": 3.95, "O": 60.47}, "method": "One small cell of this glass, which a learned potential quenched from the melt. r²SCAN in the DFT code relaxed the atoms without spin, in a cell whose volume the potential had set, and HSE06 was run on the result. A gap lies between a cell's highest filled and lowest empty levels at Γ, so tail and defect states count. The formation energy is from the elements' crystals and O₂ and N₂ molecules, with no correction. The quench is many orders of magnitude faster than any real melt's, and the glass has no hydrogen or pores, so a deposited film may be denser or lighter. This composition may crystallise or unmix when it is really melted.", "check_against_measurements": "None of these values has been checked against measurements.", "atoms_in_the_cell": {"Al": 8, "Mg": 12, "O": 50, "Si": 10, "Ti": 3}, "shows_crystalline_order": false, "formation_energy_ev_per_atom": -3.002, "r2scan_gap_ev": 2.923, "hse06_gap_ev": 4.277, "relaxation": {"converged": true, "steps": 6, "energy_change_ev": -0.113, "largest_force_left_ev_per_angstrom": 0.049}, "structure_from_the_learned_potential": {"cubic_cell_side_angstrom": 10.093, "positions_angstrom": {"Al": [[3.432, 8.185, 6.724], [3.87, 0.098, 4.893], [7.211, 3.922, 0.636], [1.839, 8.246, 9.225], [0.95, 9.091, 6.293], [4.704, 5.209, 6.083], [6.054, 7.747, 4.807], [2.342, 0.934, 0.689]], "Mg": [[0.018, 6.269, 8.264], [2.917, 3.086, 9.012], [9.936, 0.405, 2.18], [6.3, 0.208, 7.083], [7.875, 9.482, 9.619], [4.598, 8.442, 0.01], [1.557, 5.562, 5.6], [6.091, 2.098, 4.938], [1.998, 8.289, 3.411], [1.678, 2.629, 3.593], [6.628, 7.079, 1.505], [8.806, 3.255, 2.889]], "O": [[3.976, 7.794, 8.408], [7.085, 4.818, 9.292], [10.039, 7.668, 6.676], [7.643, 7.778, 5.426], [5.54, 6.065, 4.675], [1.305, 2.246, 9.994], [3.278, 6.396, 6.345], [2.106, 5.68, 1.629], [4.937, 8.762, 5.817], [7.081, 3.356, 3.768], [0.129, 7.881, 9.75], [8.149, 6.554, 7.773], [6.141, 8.309, 3.125], [1.914, 6.449, 8.82], [4.468, 6.887, 1.286], [4.259, 4.439, 2.454], [6.866, 5.136, 1.935], [3.786, 4.171, 7.44], [0.486, 8.68, 2.234], [6.127, 0.485, 9.049], [5.371, 9.996, 1.218], [2.645, 9.327, 0.25], [4.633, 1.234, 6.296], [9.235, 0.751, 0.265], [4.979, 3.698, 5.19], [3.849, 1.67, 10.082], [8.168, 8.363, 1.189], [7.526, 1.185, 5.821], [7.905, 9.152, 7.671], [2.683, 1.41, 4.761], [9.704, 6.25, 1.756], [9.095, 1.44, 3.58], [6.397, 7.417, 9.596], [3.688, 9.201, 3.198], [8.898, 3.27, 0.824], [3.741, 4.778, 9.936], [1.634, 1.216, 2.233], [5.586, 5.96, 7.472], [1.84, 2.495, 7.342], [9.932, 0.043, 5.604], [0.458, 4.77, 7.086], [9.76, 2.647, 5.752], [0.431, 4.105, 3.055], [2.386, 3.928, 4.996], [1.98, 9.067, 7.683], [6.242, 2.483, 0.771], [5.376, 0.7, 3.816], [1.23, 6.517, 3.929], [9.468, 2.684, 8.38], [2.42, 8.863, 5.319]], "Si": [[3.686, 5.481, 1.34], [6.754, 6.204, 8.59], [9.746, 2.232, 9.926], [8.407, 7.903, 6.811], [9.674, 7.802, 1.217], [5.187, 9.582, 2.792], [0.344, 3.156, 7.141], [5.429, 1.257, 0.179], [9.011, 1.28, 5.212], [0.839, 5.603, 2.645]], "Ti": [[3.282, 2.695, 5.99], [5.814, 4.591, 3.453], [3.595, 5.894, 8.366]]}}, "structure_relaxed_by_dft": {"cubic_cell_side_angstrom": 10.093, "positions_angstrom": {"Al": [[3.438, 8.172, 6.722], [3.887, 0.121, 4.909], [7.228, 3.928, 0.631], [1.874, 8.221, 9.229], [0.961, 9.118, 6.317], [4.706, 5.231, 6.085], [6.072, 7.762, 4.804], [2.334, 0.905, 0.702]], "Mg": [[0.009, 6.272, 8.262], [2.899, 3.069, 9.007], [9.901, 0.389, 2.189], [6.302, 0.23, 7.08], [7.876, 9.476, 9.605], [4.609, 8.444, 10.088], [1.548, 5.56, 5.598], [6.064, 2.116, 4.969], [1.99, 8.303, 3.42], [1.661, 2.602, 3.567], [6.642, 7.089, 1.481], [8.791, 3.266, 2.911]], "O": [[3.948, 7.748, 8.419], [7.126, 4.865, 9.315], [10.053, 7.681, 6.677], [7.669, 7.803, 5.41], [5.565, 6.076, 4.671], [1.305, 2.227, 9.991], [3.27, 6.398, 6.335], [2.134, 5.685, 1.636], [4.947, 8.751, 5.822], [7.028, 3.34, 3.749], [0.16, 7.882, 9.751], [8.157, 6.586, 7.767], [6.152, 8.321, 3.114], [1.904, 6.413, 8.822], [4.51, 6.852, 1.27], [4.277, 4.399, 2.448], [6.884, 5.143, 1.951], [3.721, 4.208, 7.451], [0.486, 8.674, 2.226], [6.1, 0.466, 9.052], [5.376, 9.989, 1.225], [2.672, 9.299, 0.26], [4.634, 1.229, 6.286], [9.232, 0.744, 0.263], [4.929, 3.714, 5.202], [3.844, 1.661, 0.01], [8.184, 8.336, 1.16], [7.514, 1.202, 5.824], [7.919, 9.176, 7.663], [2.701, 1.435, 4.744], [9.723, 6.24, 1.74], [9.099, 1.454, 3.598], [6.394, 7.445, 9.574], [3.688, 9.2, 3.215], [8.897, 3.26, 0.838], [3.75, 4.744, 9.944], [1.605, 1.181, 2.232], [5.599, 5.938, 7.478], [1.824, 2.483, 7.329], [9.919, 0.061, 5.649], [0.455, 4.771, 7.091], [9.734, 2.671, 5.757], [0.431, 4.096, 3.036], [2.331, 3.903, 4.977], [2.004, 9.058, 7.695], [6.243, 2.496, 0.743], [5.379, 0.715, 3.82], [1.239, 6.508, 3.918], [9.456, 2.694, 8.389], [2.416, 8.884, 5.327]], "Si": [[3.708, 5.455, 1.344], [6.762, 6.226, 8.575], [9.746, 2.223, 9.926], [8.426, 7.931, 6.796], [9.694, 7.79, 1.211], [5.186, 9.595, 2.802], [0.331, 3.159, 7.143], [5.422, 1.256, 0.188], [9.002, 1.295, 5.224], [0.851, 5.592, 2.635]], "Ti": [[3.245, 2.717, 5.96], [5.818, 4.608, 3.445], [3.577, 5.863, 8.395]]}}, "run_times": ["a learned potential's quench at 7 K/ps in LAMMPS, 4 melts to a run, 4 runs (400 to 402 atoms): 3,208 to 3,934 s each on 4 vCPUs (AMD EPYC, Intel Xeon).", "a learned potential's quench of 6 small cells in LAMMPS (81 atoms): 239 s on 4 vCPUs (AMD EPYC).", "r²SCAN relaxation, 6 runs (76 to 83 atoms): 26 to 110 s each on 16 vCPUs (AMD EPYC, Intel Xeon).", "r²SCAN single point, 6 runs (76 to 83 atoms): 6 to 19 s each on 16 vCPUs (AMD EPYC, Intel Xeon).", "HSE06 single point, 6 runs (76 to 83 atoms): 11 to 55 s each on 16 vCPUs (AMD EPYC, Intel Xeon)."]}